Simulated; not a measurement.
{"title": "Ordered monolayers of R–C≡CH (R = dodecyl) on bare Cu(111)", "method": "Plane-wave PAW DFT in VASP 6.6.1, at 0 K with no vibrations. rev-vdW-DF2 relaxed the structures, and r²SCAN+rVV10, optB88-vdW and BEEF-vdW are single points on those. The three vdW-DFs use VASP's recommended PAW datasets at 500 eV, and r²SCAN+rVV10 harder ones at 600 eV. The single points have real-space projectors, a dipole correction and on a metal a finer mesh of k-points than the relaxations. Smearing is Gaussian, of 0.15 eV on a metal and otherwise 0.03, and energies are extrapolated to none. At each density, rigid molecules with extended chains were packed from random starts, the learned potential PET-MAD-S with D3 relaxed and varied the best of those, and DFT relaxed the lowest few. The free molecule is the lowest of up to four conformers, with its chain extended.", "known_errors": "This kind of calculation missed our marks against measured monolayers, each of which was compared at its measured density, or else at the one with the lowest energy per molecule. For 33 layers the change of work function was off by 0.5 to 0.6 eV (69 to 87%, by the functional), mostly too negative, which is about as poor as guessing one value. Only 8 of those were measured from a clean face, and there rev-vdW-DF2 was off by 0.4 eV (56%). The tilts of 22 were off by 23° (109%), mostly too large. The thicknesses of 13 were off by 18%, and the densities of 18 by 19%, both mostly too small. The energies are unchecked. A second, harder search of 55 random layers found a packing over 0.1 eV lower for 3 of them, by up to 0.3 eV (16%). It moved their changes of work function, which depend strongly on the packing, by about 0.14 eV (12%) on average, and by up to 1.6 eV. Finer k-points moved 16 layers' energies by at most 0.02 eV (0.3% on average). The layer is a perfect crystal with at most three molecules in its cell, on a flat face. So small a cell can space the heads unevenly, which overstates a layer's crowding. A real layer has disordered chains, domains and pinholes, and may rebuild the face, as thiolates do on Cu, Ag and Au by binding adatoms. The search started from the stated form of the head, with acidic protons free to move, so another form may be lower. No barrier to forming the layer, or to its falling apart, was calculated. The energies leave out the entropy that a gas loses on binding, and any solvent, so they don't by themselves say which density forms. ", "face": {"name": "bare Cu(111)", "made": "The slab was cut from the bulk crystal, with 4 atomic layers. The lowest 2 are held at the bulk's places. It keeps the lattice constants of r²SCAN+rVV10, and was relaxed again in each layer's own cell."}, "molecule": {"formula": "C₁₄H₂₆", "smiles": "C#CCCCCCCCCCCCC", "R": "dodecyl"}, "equation": "R–C≡CH → RCC* + ½ H₂", "notation": "* marks what is on the face, and a negative energy is downhill from the clean face and the gas. A tilt is from the face's normal, and the thickness runs from the clean face's highest atom to each molecule's highest, both other than H, and is averaged over the cell's molecules. The change of work function is that of the vacuum level over the face, against that under the slab.", "layers": [{"molecules_per_nm²": 5.21, "area_per_molecule_Å²": 19.2, "molecules_in_the_cell": 2, "k_points": "5×10", "energy_of_the_equation_per_molecule_eV": {"rev-vdW-DF2": -1.6, "r²SCAN+rVV10": -1.93, "optB88-vdW": -1.97, "BEEF-vdW": -0.86}, "energy_per_area_in_rev-vdW-DF2_eV_per_nm²": -8.3, "change_of_work_function_eV": {"rev-vdW-DF2": -1.94, "r²SCAN+rVV10": -2.02, "optB88-vdW": -1.85, "BEEF-vdW": -1.8}, "work_function_of_the_clean_slab_eV": {"rev-vdW-DF2": 5.07, "r²SCAN+rVV10": 4.95, "optB88-vdW": 5.09, "BEEF-vdW": 4.99}, "tilt_of_each_tail_degrees": [30, 30], "thickness_Å": 15.3, "gauche_bonds_within_the_cell's_tails": 0, "each_molecule's_bonds_to_the_face_Å": ["C–Cu 1.98, C–Cu 2.07, C–Cu 2.11, C–Cu 2.52", "C–Cu 1.92, C–Cu 2.13, C–Cu 2.15, C–Cu 2.28, C–Cu 2.41"], "packings_relaxed_with_the_potential": 80, "DFT's_other_packings_above_it_eV_per_molecule": [0.0, 0.03]}, {"molecules_per_nm²": 4.55, "area_per_molecule_Å²": 22.0, "molecules_in_the_cell": 1, "k_points": "8×9", "energy_of_the_equation_per_molecule_eV": {"rev-vdW-DF2": -1.62, "r²SCAN+rVV10": -1.89, "optB88-vdW": -2.01, "BEEF-vdW": -1.01}, "energy_per_area_in_rev-vdW-DF2_eV_per_nm²": -7.4, "change_of_work_function_eV": {"rev-vdW-DF2": -2.02, "r²SCAN+rVV10": -2.11, "optB88-vdW": -1.95, "BEEF-vdW": -1.88}, "work_function_of_the_clean_slab_eV": {"rev-vdW-DF2": 5.06, "r²SCAN+rVV10": 4.94, "optB88-vdW": 5.06, "BEEF-vdW": 4.98}, "tilt_of_each_tail_degrees": [40], "thickness_Å": 14.1, "gauche_bonds_within_the_cell's_tails": 0, "each_molecule's_bonds_to_the_face_Å": ["C–Cu 1.95, C–Cu 2.09, C–Cu 2.09"], "packings_relaxed_with_the_potential": 61, "DFT's_other_packings_above_it_eV_per_molecule": [0.02, 0.03]}, {"molecules_per_nm²": 3.64, "area_per_molecule_Å²": 27.4, "molecules_in_the_cell": 1, "k_points": "7×10", "energy_of_the_equation_per_molecule_eV": {"rev-vdW-DF2": -1.65, "r²SCAN+rVV10": -1.97, "optB88-vdW": -2.0, "BEEF-vdW": -0.98}, "energy_per_area_in_rev-vdW-DF2_eV_per_nm²": -6.0, "change_of_work_function_eV": {"rev-vdW-DF2": -1.73, "r²SCAN+rVV10": -1.81, "optB88-vdW": -1.7, "BEEF-vdW": -1.61}, "work_function_of_the_clean_slab_eV": {"rev-vdW-DF2": 5.07, "r²SCAN+rVV10": 4.95, "optB88-vdW": 5.08, "BEEF-vdW": 4.99}, "tilt_of_each_tail_degrees": [53], "thickness_Å": 11.5, "gauche_bonds_within_the_cell's_tails": 0, "each_molecule's_bonds_to_the_face_Å": ["C–Cu 1.99, C–Cu 2.03, C–Cu 2.09, C–Cu 2.38"], "packings_relaxed_with_the_potential": 56, "DFT's_other_packings_above_it_eV_per_molecule": [0.01, 0.09]}], "between_the_densities": {"molecules_per_nm²_with_the_lowest_energy_per_molecule": {"rev-vdW-DF2": 3.64, "r²SCAN+rVV10": 3.64, "optB88-vdW": 4.55, "BEEF-vdW": 4.55}, "one_density_is_within_0.05_eV_of_the_lowest_in_every_method": true, "energy_of_each_added_molecule_eV": {"from 3.64 to 4.55 per nm²": {"rev-vdW-DF2": -1.5, "r²SCAN+rVV10": -1.6, "optB88-vdW": -2.0, "BEEF-vdW": -1.1}, "from 4.55 to 5.21 per nm²": {"rev-vdW-DF2": -1.5, "r²SCAN+rVV10": -2.2, "optB88-vdW": -1.7, "BEEF-vdW": 0.2}}, "note": "An added molecule's energy is a small difference between two layers, which magnifies their errors several times."}, "structure_of_one_layer": {"molecules_per_nm²": 4.55, "cell_Å": [[-2.518, 4.36, 0.0], [-3.776, -2.18, 0.0], [0.0, 0.0, 42.0]], "atoms_Å": ["Cu -2.52 1.45 1.00 held", "Cu -1.26 0.73 3.06 held", "Cu 0.00 -0.00 5.16", "Cu -4.99 1.44 7.26", "Cu -1.26 -0.73 1.00 held", "Cu -2.52 2.91 3.06 held", "Cu -1.22 2.20 5.17", "Cu -3.76 -0.69 7.26", "Cu -3.78 -0.73 1.00 held", "Cu -2.52 -1.45 3.06 held", "Cu -3.76 2.20 5.12", "Cu -2.47 1.48 7.15", "Cu -5.04 1.45 1.00 held", "Cu -3.78 0.73 3.06 held", "Cu -2.49 0.00 5.12", "Cu -1.22 -0.71 7.26", "C -4.90 2.97 8.67", "C -5.50 2.62 9.71", "C -6.22 2.18 10.89", "C -5.85 0.76 11.37", "C -6.54 0.45 12.70", "C -6.18 -0.91 13.30", "C -6.88 -1.17 14.64", "C -6.52 -2.51 15.27", "C -7.20 -2.73 16.62", "C -6.85 -4.07 17.27", "C -7.53 -4.28 18.63", "C -7.18 -5.60 19.30", "C -7.84 -5.78 20.67", "C -7.49 -7.12 21.33", "H -6.04 2.90 11.72", "H -7.30 2.22 10.68", "H -6.15 0.04 10.59", "H -4.75 0.68 11.48", "H -6.27 1.24 13.44", "H -7.63 0.52 12.57", "H -6.45 -1.71 12.58", "H -5.09 -0.98 13.44", "H -6.62 -0.35 15.34", "H -7.97 -1.11 14.50", "H -6.79 -3.33 14.58", "H -5.42 -2.57 15.40", "H -8.30 -2.66 16.49", "H -6.93 -1.91 17.31", "H -5.75 -4.14 17.39", "H -7.13 -4.90 16.59", "H -8.63 -4.20 18.50", "H -7.25 -3.44 19.30", "H -7.47 -6.44 18.63", "H -6.08 -5.68 19.40", "H -8.93 -5.70 20.55", "H -7.53 -4.95 21.33", "H -7.79 -7.96 20.69", "H -6.40 -7.20 21.50", "H -8.00 -7.23 22.30"]}, "run_times": ["rev-vdW-DF2 relaxation of a molecule in VASP, with the learned potential PET-MAD-S choosing the steps (40 atoms): 304 s on 32 vCPUs (Intel Xeon).", "single points of a molecule in VASP, in rev-vdW-DF2, optB88-vdW, BEEF-vdW (40 atoms): 408 s on 32 vCPUs (AMD EPYC).", "single points of a molecule in VASP, in r²SCAN+rVV10 (40 atoms): 608 s on 32 vCPUs (AMD EPYC).", "rev-vdW-DF2 relaxation of a molecule in VASP, with the learned potential PET-MAD-S choosing the steps (2 atoms): 160 s on 8 vCPUs (AMD EPYC).", "single points of a molecule in VASP, in rev-vdW-DF2, optB88-vdW, BEEF-vdW (2 atoms): 206 s on 8 vCPUs (AMD EPYC).", "single points of a molecule in VASP, in r²SCAN+rVV10 (2 atoms): 183 s on 8 vCPUs (AMD EPYC).", "search over packings with the learned potential PET-MAD-S and D3 (106 atoms): 433 s on 32 vCPUs (Intel Xeon).", "rev-vdW-DF2 relaxation in VASP, with the learned potential PET-MAD-S choosing the steps, 9 runs (55 to 106 atoms): 1,230 to 4,573 s each on 32 vCPUs (AMD EPYC).", "rev-vdW-DF2 relaxation in VASP, with the learned potential PET-MAD-S choosing the steps, 7 runs (16 to 28 atoms): 631 to 1,316 s each on 16 vCPUs (AMD EPYC).", "single points in VASP, in rev-vdW-DF2, optB88-vdW, BEEF-vdW, 4 runs (55 to 106 atoms): 1,299 to 3,370 s each on 32 vCPUs (AMD EPYC).", "single points in VASP, in r²SCAN+rVV10, 6 runs (16 to 106 atoms): 890 to 3,915 s each on 32 vCPUs (AMD EPYC, Intel Xeon).", "single points in VASP, in rev-vdW-DF2, with spin, 3 runs (55 to 106 atoms): 591 to 1,023 s each on 32 vCPUs (AMD EPYC).", "single points in VASP, in rev-vdW-DF2, optB88-vdW, BEEF-vdW, 4 runs (16 to 28 atoms): 1,623 to 3,507 s each on 16 vCPUs (AMD EPYC, Intel Xeon).", "search over packings with the learned potential PET-MAD-S and D3, 2 runs (55 to 59 atoms): 271 to 314 s each on 16 vCPUs (AMD EPYC)."]}